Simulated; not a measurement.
{"formula": "YHf3Pd12", "space_group": "P4/mmm", "property": "plasma frequency and Fermi velocity", "method": {"name": "r²SCAN", "program": "The DFT code and BoltzTraP2 26.3.1", "known_error": "In our tests on 28 metals, its plasma frequencies missed the measured ones by 13% in the median and were mostly too high, most of all in the magnets Fe and FeSn, at 1.7 and 2.6 times the measured."}, "notes": ["BoltzTraP2 interpolated the bands from 1309 irreducible k-points. The sums over the Fermi surface are at 300 K, without spin–orbit coupling. The plasma frequency is Drude's, unscreened. All electrons are taken to have one mean free path λ, which isn't calculated. Correlations that make electrons heavier are left out."], "structure": {"cell": {"a": 4.005, "c": 16.049}, "sites": [["Y", "1a", 0, 0, 0], ["Hf", "1b", 0, 0, 0.5], ["Hf", "2g", 0, 0, 0.2511], ["Pd", "1c", 0.5, 0.5, 0], ["Pd", "1d", 0.5, 0.5, 0.5], ["Pd", "2h", 0.5, 0.5, 0.2551], ["Pd", "4i", 0, 0.5, 0.1327], ["Pd", "4i", 0, 0.5, 0.3774]], "relaxed_in": "r²SCAN", "starting_structure": "a guess, made by putting other elements into another crystal's structure, and relaxing or resizing it with learned potentials"}, "values": {"plasma_frequency_eV": 3.07, "rms_fermi_velocity_1e5_m_per_s": 8.1, "resistivity_times_mean_free_path_1e-16_ohm_m2": 44.2, "lowest_plasma_frequency_eV": 2.65, "highest_plasma_frequency_eV": 3.25, "resistivity_times_mean_free_path_along_best_axis_1e-16_ohm_m2": 38.7, "resistivity_times_mean_free_path_along_worst_axis_1e-16_ohm_m2": 61.4}, "ground_state": {"method": "r²SCAN", "program": "dft", "energy_above_hull_meV_per_atom": 0, "magnetic_order": "none"}, "notes_on_the_results": {"notes": ["The plasma frequency is 3.25 eV in the ab plane and 2.65 along c, with a root mean square of 3.07. On their own k-mesh, these sums have 0.088 states per eV and atom at the Fermi level.", "The resistivity times λ is 38.7 × 10⁻¹⁶ Ω m² in the ab plane and 61.4 along c, with a harmonic mean of 44.2."]}, "run_times": {"this_property": ["r²SCAN single point with band energies, 11 runs (16 atoms, 196 k-points): from 9 s (bands at 40 k-points) to 51 s (bands at 320 k-points) on 16 vCPUs (Intel Xeon), summing to 6.8 min.", "BoltzTraP2, band interpolation and Boltzmann transport, 5 runs (16 atoms): from 6 s (3 bands, 90 irreducible k-points) to 16 s (4 bands, 1,309 irreducible k-points) on 4 vCPUs (Intel Xeon), summing to 51 s.", "Together these used 1.9 vCPU-hours."]}}